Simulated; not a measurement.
{"series": "Paramagnetic defects on a site of O in α-Al₂O₃, at the charge 0", "what_changes": "what is there (a small v is a vacancy)", "about": "These values are gathered from the members' own records, and the series may have further members that aren't given here. A pair of members is compared in the methods that have both. The methods disagree on it if two put it in opposite orders, each by more than any stated margin, and it's otherwise too close to tell if one is within that margin. Signs are counted likewise. A percentage is null where the mean size is within the margin. Agreement between methods doesn't show that they're right.", "quantities": [{"quantity": "the principal hyperfine coupling of ²⁷Al, for the shell and along the axis where it's largest in HSE06, in MHz", "methods_and_checks": ["These are calculated by DFT in VASP, in HSE06, a dielectric-dependent PBE0, r²SCAN and PBEsol, all at HSE06's static structure, with no spin–orbit coupling. Even in the hybrids, a small isotropic part can be off by tens of per cent or more for that reason, as each record's tests on radicals show. Each cell has one k-point. For the same spin density a coupling goes as 1/S. Against measured couplings, HSE06's median error in size was 7% for nuclei other than transition-metal guests' own, which passed our check, and 39% for those, which missed it: d³ and d⁵ ions were too small, and the d⁷ and d⁸ ions of Co, Ni and Cu too large."], "members": [{"member": "As_O, S = 1/2", "HSE06": 82.9, "DD-PBE0": 84.0, "r²SCAN": 80.8, "PBEsol": 83.1}, {"member": "C_O, S = 1", "HSE06": 50.6, "DD-PBE0": 51.0, "r²SCAN": 48.1, "PBEsol": 51.7}, {"member": "F_O, S = 1/2", "note": "never the lowest charge", "HSE06": 637.0, "DD-PBE0": 643.0, "r²SCAN": 626.0, "PBEsol": 563.0}, {"member": "N_O, S = 1/2", "HSE06": -22.1, "DD-PBE0": -22.7, "r²SCAN": -23.8, "PBEsol": -20.3}, {"member": "P_O, S = 1/2", "HSE06": 71.2, "DD-PBE0": 72.3, "r²SCAN": 67.2, "PBEsol": 70.4}], "agreement": {"margin": 1.0, "all methods": {"on_each_member's_sign": {"agree": 5, "disagree": 0}, "on_each_pair's_order": {"agree": 10, "disagree": 0}}, "DD-PBE0 against HSE06": {"on_each_member's_sign": {"agree": 5, "disagree": 0}, "on_each_pair's_order": {"agree": 10, "disagree": 0}, "mean_difference": 1.6, "mean_absolute_difference_as_percent_of_the_mean_size": 1.1, "mean_absolute_difference_in_changes_between_members_as_percent_of_their_mean_size": 1.0}, "r²SCAN against HSE06": {"on_each_member's_sign": {"agree": 5, "disagree": 0}, "on_each_pair's_order": {"agree": 10, "disagree": 0}, "mean_difference": -4.26, "mean_absolute_difference_as_percent_of_the_mean_size": 2.5, "mean_absolute_difference_in_changes_between_members_as_percent_of_their_mean_size": 1.5}, "PBEsol against HSE06": {"on_each_member's_sign": {"agree": 5, "disagree": 0}, "on_each_pair's_order": {"agree": 10, "disagree": 0}, "mean_difference": -14.3, "mean_absolute_difference_as_percent_of_the_mean_size": 9.0, "mean_absolute_difference_in_changes_between_members_as_percent_of_their_mean_size": 11.4}}}, {"quantity": "the principal hyperfine coupling of ¹⁷O, for the shell and along the axis where it's largest in HSE06, in MHz", "methods_and_checks": ["These are calculated by DFT in VASP, in HSE06, a dielectric-dependent PBE0, r²SCAN and PBEsol, all at HSE06's static structure, with no spin–orbit coupling. Even in the hybrids, a small isotropic part can be off by tens of per cent or more for that reason, as each record's tests on radicals show. Each cell has one k-point. For the same spin density a coupling goes as 1/S. Against measured couplings, HSE06's median error in size was 7% for nuclei other than transition-metal guests' own, which passed our check, and 39% for those, which missed it: d³ and d⁵ ions were too small, and the d⁷ and d⁸ ions of Co, Ni and Cu too large."], "members": [{"member": "As_O, S = 1/2", "HSE06": -70.7, "DD-PBE0": -71.8, "r²SCAN": -74.8, "PBEsol": -67.3}, {"member": "C_O, S = 1", "HSE06": -24.7, "DD-PBE0": -25.0, "r²SCAN": -26.3, "PBEsol": -23.2}, {"member": "F_O, S = 1/2", "note": "never the lowest charge", "HSE06": -176.0, "DD-PBE0": -178.0, "r²SCAN": -178.0, "PBEsol": -159.0}, {"member": "N_O, S = 1/2", "HSE06": -27.8, "DD-PBE0": -27.8, "r²SCAN": -31.1, "PBEsol": -27.5}, {"member": "P_O, S = 1/2", "HSE06": -63.0, "DD-PBE0": -64.0, "r²SCAN": -66.7, "PBEsol": -59.6}], "agreement": {"margin": 1.0, "all methods": {"on_each_member's_sign": {"agree": 5, "disagree": 0}, "on_each_pair's_order": {"agree": 10, "disagree": 0}}, "DD-PBE0 against HSE06": {"on_each_member's_sign": {"agree": 5, "disagree": 0}, "on_each_pair's_order": {"agree": 10, "disagree": 0}, "mean_difference": -0.88, "mean_absolute_difference_as_percent_of_the_mean_size": 1.2, "mean_absolute_difference_in_changes_between_members_as_percent_of_their_mean_size": 1.4}, "r²SCAN against HSE06": {"on_each_member's_sign": {"agree": 5, "disagree": 0}, "on_each_pair's_order": {"agree": 10, "disagree": 0}, "mean_difference": -2.94, "mean_absolute_difference_as_percent_of_the_mean_size": 4.1, "mean_absolute_difference_in_changes_between_members_as_percent_of_their_mean_size": 1.9}, "PBEsol against HSE06": {"on_each_member's_sign": {"agree": 5, "disagree": 0}, "on_each_pair's_order": {"agree": 10, "disagree": 0}, "mean_difference": 5.12, "mean_absolute_difference_as_percent_of_the_mean_size": 7.1, "mean_absolute_difference_in_changes_between_members_as_percent_of_their_mean_size": 10.2}}}]}